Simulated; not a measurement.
{"formula": "LaCuGa2Al4", "space_group": "P4/mmm", "property": "orbital make-up of the electronic states", "method": {"name": "r²SCAN, with Löwdin's projections of the states", "program": "our DFT code", "known_error": "In our tests on 61 crystals, our DFT code and VASP agreed within 0.05 eV on a centre and 1 point on a share nine times in ten, but another choice of orbitals often changes a share by 10 to 60% of itself, and typically moves a centre by 0.1 eV, or by 0.3 for an early metal's d and 0.7 for a metal's p."}, "notes": ["Our DFT code projects the states on free atoms' orbitals, made orthogonal by Löwdin's method, and our own script averages over energy, so counts and shares are approximate.", "A shell's centre is the mean energy of the middle 80% of its filled states, over all its element's atoms, and its marks are the means around their 10% and 90% points. Its count includes its share of the bonds, so a formally empty shell has one too.", "Energies are from the Fermi level, and states are counted down to −12 eV, or −17 for La 5d, Ga 4s, Ga 4p and Al 3p. A shell may have gaps between its marks, so its centre is a mean and needn't be a level. Weight in a distant band can pull a mark far out, and the centre too.", "Densities of states are of both spins, and are converged to about 5%, except beside narrow peaks and in dips. Those at the Fermi level are averaged over about 0.1 eV, so beside a steep edge they take in its tail.", "The rest of the states lies in shells that aren't named, such as most elements' outer s, or in no orbital, as between the atoms. Most metals' empty p shells aren't projected on, so their neighbours' counts and shares take in part of that weight.", "The d shell of La is wide enough to take in part of the neighbours' states, so its weight in the filled states and at the Fermi level can be too high.", "The f shell of La is empty in the free atom, so its count is mixed in from other states, and its weight in the filled states and at the Fermi level depends much on the projection."], "structure": {"cell": {"a": 4.295, "c": 8.021}, "sites": [["La", "1a", 0, 0, 0], ["Cu", "1b", 0, 0, 0.5], ["Ga", "2h", 0.5, 0.5, 0.1523], ["Al", "4i", 0, 0.5, 0.3333]], "relaxed_in": "r²SCAN", "starting_structure": "a guess, made by putting other elements into another crystal's structure, and relaxing or resizing it with learned potentials"}, "values": {"filled_shells": {"La 5d": {"electrons_per_atom": 2.2, "centre_eV": -2.96, "lower_mark_eV": -7.5, "upper_mark_eV": -0.8}, "La 4f": {"electrons_per_atom": 0.2, "centre_eV": -1.53, "lower_mark_eV": -4.7, "upper_mark_eV": -0.2}, "Cu 3d": {"electrons_per_atom": 9.7, "centre_eV": -4.53, "lower_mark_eV": -5.2, "upper_mark_eV": -3.6}, "Ga 4s": {"electrons_per_atom": 1.0, "centre_eV": -7.59, "lower_mark_eV": -9.8, "upper_mark_eV": -3.6}, "Ga 4p": {"electrons_per_atom": 2.3, "centre_eV": -3.48, "lower_mark_eV": -7.4, "upper_mark_eV": -1.2}, "Al 3p": {"electrons_per_atom": 2.1, "centre_eV": -4.02, "lower_mark_eV": -8.5, "upper_mark_eV": -1.2}}, "states_at_the_fermi_level_per_eV_per_atom": 0.24, "mean_states_per_eV_per_atom_in_ranges_from_the_fermi_level": {"−1.5 to 0 eV": 0.24, "−0.3 to 0 eV": 0.22, "0 to 0.3 eV": 0.21, "0 to 1.5 eV": 0.48}, "shares_at_the_fermi_level_percent": {"Al 3p": 29, "Ga 4p": 18, "La 5d": 15, "La 4f": 7, "Ga 4s": 4, "Cu 3d": 3, "the rest": 24}, "states_at_the_fermi_level_per_eV_per_atom_of_its_element": {"La 5d": 0.28, "La 4f": 0.13, "Cu 3d": 0.057, "Ga 4s": 0.042, "Ga 4p": 0.17, "Al 3p": 0.13}}, "ground_state": {"method": "r²SCAN", "program": "our DFT code", "energy_above_hull_meV_per_atom": 0, "magnetic_order": "none"}, "notes_on_the_results": {"notes": ["Within 1.5 eV of the Fermi level the density of states, per eV and atom and averaged over about 0.1 eV, is highest (0.81) at the upper end of that range. Within 1.5 eV of the Fermi level it is lowest (0.20) at +0.10 eV."]}, "run_times": {"this_property": ["Our DFT code, r²SCAN single point with density of states (8 atoms, 320 k-points, 1,800-point k-mesh for the density of states): 32 s on 4 vCPUs (AMD EPYC)."]}}